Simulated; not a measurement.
{"reaction": "Rh(Me-amd)(CO) + HI → RhH(Me-amd)I(CO)", "what": "Oxidative addition in the gas: the metal inserts into the I–H bond of HI.", "abbreviations": {"Me-amd": "N,N'-dimethylacetamidinate, C4H9N2"}, "about": "One reaction of two uncharged molecules in the gas. The first is a precursor for atomic layer or chemical vapour deposition, a fragment of one or the product of its earlier exchanges, and the other a co-reactant, etchant, by-product or radical that it may meet. Such reactions run where doses overlap, and are only analogues of those on a surface. The reaction was listed by rule, so the same pair may react faster in another way, and its molecules may never have been made. Each is taken as a monomer, though some, such as BH3 and many of Al's, dimerise. Formulas show which atoms are joined, and no multiple bonds.", "method": {"program": "PySCF 2.15.1, in Gaussian basis sets with density fitting. Elements beyond Kr have scalar-relativistic core potentials, and lighter ones no relativity.", "search": "The learned potential OrbMol-v2 searched each molecule's shapes, conformers and spins. It sought the path from random guesses with the bonds half made, and by drawing the free molecules together, and followed each saddle down on both sides. Isomers of one complex are taken to interconvert freely.", "structures": "The lowest few forms of each molecule and the lowest path's saddles were relaxed in ωB97X-D3(BJ), in def2-TZVP with def2-SVP on C and H. So were that path's intermediates, and the reactants' complex and the deepest one where the potential binds them by over 34 kJ/mol, in one whole spin. That functional also gave the harmonic vibrations (by finite differences), the dipoles, the Mayer bond orders and the Hirshfeld charges, whose free atoms are spherical, spin-restricted Hartree–Fock ones.", "energies": "Single points on those structures in def2-TZVPD, with no counterpoise correction. ωB97M-V is the main method, and each molecule has the spin that is lowest in it. Open shells are unrestricted, and so is a singlet saddle, pair's complex or molecule with a partly filled d shell, where ωB97X-D3(BJ) finds that lower. Those states were tested for stability only in that functional, from which the others start. The d⁰ molecules of Cr, Ru and Os were tested too, unless a doubt says otherwise, but are taken as open shells only where all four functionals prefer that by 8 kJ/mol or more, since exact exchange favours it. Other singlet molecules are restricted and untested. r²SCAN has no exact exchange, and usually puts barriers too low. Spin–orbit coupling is left out, but for the levels of free O, OH and halogen atoms, which are from separate first-order PBE0 runs in our DFT code.", "thermal_terms": "Ideal gases at 1 bar, of rigid rotors with unscaled harmonic vibrations, each in one conformer. The entropy of modes under about 100 cm⁻¹ is damped by Grimme's formula. All the methods share these terms.", "rates": "Transition-state theory from the free reactants over each saddle, with Eckart's tunnelling. That is in series with their meeting, as hard spheres 5 Å across, and with the products' parting, by detailed balance with such a meeting (or for a single product, with its falling apart at kT/h). They're forward rates, in the limit of high pressure, with any complex in a steady state. An error of 10 kJ/mol changes one eightfold at 300 °C. The shared entropies' error can be tenfold too, and isn't in the spread."}, "known_errors": ["Against measurements on small molecules, ωB97M-V missed three of our five marks. Its reaction enthalpies are off by 7 kJ/mol on average (8%) in 27 cases with no transition metal, which passed, and by 20 (24%) in 14 with one, which missed. Its 16 rates of abstraction are off threefold on average, which passed. Its 12 other rates are off twentyfold, and their changes between like cases by 106%, which missed. The worst are its only two of transition metals: Ti(NMe2)4 with NH3 is ten million times too slow, for no known reason, and Fe(CO)4 with H2, which changes spin, 20,000 times too fast. Its 20 activation energies are off by 7 kJ/mol (42%), which missed. In that order CCSD(T), which lacks that Ti case, is off by 6%, 16%, elevenfold, eightfold and 21%. Four more cases have no calculated rate. Nearly all the rates are of silanes and germanes, and none is of Mo, W, Ru, Rh or Ir, nor of an exchange between centres, a silylation, an addition to an oxo or a transfer of O.", "In 47 random cases with a rate, most of them small, a separate search from other random starts gave one over ten times higher in 1 (2%), by 300,000 times, and over ten times lower in 2.", "DFT refines only the potential's lowest saddle for a stage, unless that fails. "], "molecules": {"Rh(Me-amd)(CO)": {"spin": "singlet", "charges_e": ["Rh +0.21"], "dipole_D": 3.71, "symmetry_number": 1}, "HI": {"spin": "singlet", "reacting_bonds": ["I–H 1.61 Å, order 0.99"], "charges_e": ["I -0.06"], "dipole_D": 0.51, "symmetry_number": 1}, "RhH(Me-amd)I(CO)": {"spin": "singlet", "reacting_bonds": ["Rh–I 2.58 Å, order 0.91", "Rh–H 1.49 Å, order 0.94"], "charges_e": ["Rh +0.35"], "dipole_D": 6.64, "symmetry_number": 1}}, "the_parted_bond_in_the_product": "I–H 3.10 Å, order 0.02", "reaction_enthalpy_at_298_K_kJ_mol": {"ωB97M-V": -171.1, "PW6B95-D3(BJ)": -170.0, "PBE0-D3(BJ)": -181.8, "r²SCAN-D4": -198.1, "range": "28.1 kJ/mol, 16% of their mean size", "signs": "agree"}, "of_which_zero_point_kJ_mol": 10.1, "reaction_entropy_at_298_K_J_mol_K": -150.9, "ωB97M-V_reaction_free_energy_at_1_bar_kJ_mol": {"100 °C": -114.4, "200 °C": -98.7, "300 °C": -83.1, "400 °C": -67.5}, "paths": [{"whole_spin": "singlet", "tries": 80, "path": "The lowest found. A lower one may exist.", "stages": [{"no_barrier": "On the potential the free reactants can fall together into the product with no barrier. ωB97X-D3(BJ) single points at 24 places on that approach, from +4 to -200 kJ/mol over those molecules in their lowest spins, show none over 4 kJ/mol, though one between two of them wouldn't show, and that functional and basis tend to bind more than ωB97M-V does."}], "lowest_complexes_found": [{"what": "the reactants' complex", "enthalpy_over_the_free_reactants_at_298_K_kJ_mol": {"ωB97M-V": -84.6, "PW6B95-D3(BJ)": -84.7, "PBE0-D3(BJ)": -91.7, "r²SCAN-D4": -95.3, "range": "10.7 kJ/mol, 12% of their mean size", "signs": "agree"}, "entropy_at_298_K_J_mol_K": -139.2, "parting": ["I–H 1.62 Å, order 0.95"], "forming": ["Rh–I 2.59 Å, order 0.57", "Rh–H 3.30 Å, order 0.00"], "charge_on_the_first_reactants_atoms_e": -0.19}]}], "rates": {"no_saddle": "The methods enter only by the reaction's free energy, so their agreement says nothing of the rate's error.", "°C": [100, 200, 300, 400], "log10_rate_constant_cm3_per_molecule_and_s": {"hard spheres": [-9.6, -9.6, -9.5, -9.5]}, "ωB97M-V_log10_chance_per_collision": [0.0, 0.0, 0.0, 0.0], "ωB97M-V_limited_at_300_°C_by": "the reactants' meeting, so this is only a ceiling, and the need to line up can make the real rate far lower"}, "doubts": ["A single product has to lose its energy in collisions, so at a reactor's low pressure the rate can be far lower, or the product may fall apart in another way."], "run_times": ["search over shapes, conformers and spins, with the learned potential OrbMol-v2, 3 runs (2 to 20 atoms): 7 to 162 s each on 4 vCPUs (AMD EPYC, Intel Xeon).", "ωB97X-D3(BJ) relaxations and vibrations, and single points in four functionals, in PySCF (18 atoms): 2,462 s on 8 vCPUs (AMD EPYC).", "ωB97X-D3(BJ) relaxations and vibrations, and single points in four functionals, in PySCF (2 atoms): 11 s on 4 vCPUs (AMD EPYC).", "ωB97X-D3(BJ) relaxations and vibrations, and single points in four functionals, in PySCF (20 atoms): 2,490 s on 16 vCPUs (AMD EPYC).", "search for a reaction's path, with the learned potential OrbMol-v2 (20 atoms): 424 s on 16 vCPUs (AMD EPYC).", "ωB97X-D3(BJ) single points along a path, in PySCF (20 atoms): 786 s on 16 vCPUs (AMD EPYC).", "ωB97X-D3(BJ) relaxation of a complex, its vibrations, and single points in four functionals, in PySCF (20 atoms): 1,688 s on 16 vCPUs (AMD EPYC)."]}